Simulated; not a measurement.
{"series": "Local modes of an interstitial atom in zinc-blende GaAs", "what_changes": "the atom, with its charge", "about": "These values are gathered from the members' own records, and the series may have further members that aren't given here. A pair of members is compared in the methods that have both. The methods disagree on it if two put it in opposite orders, each by more than any stated margin, and it's otherwise too close to tell if one is within that margin. Signs are counted likewise. A percentage is null where the mean size is within the margin. Agreement between methods doesn't show that they're right.", "quantities": [{"quantity": "the harmonic wavenumber of the highest local vibrational mode of the defect's light atoms and their neighbours, in cm⁻¹", "methods_and_checks": [{"for": ["H_i(+1)", "H_i(-1)"], "about": "Plane-wave PAW DFT in VASP, by finite displacements, in cells of 64 to 224 sites. Each method relaxes the defect itself, on one fixed lattice. A mode counts as local only outside the host's phonon bands, so a defect with none may still vibrate faster than one whose mode lies in a gap between them. Another method's value is for the mode that is highest in r²SCAN, though it may not be that method's own highest. It's r²SCAN's value times their ratio, which may be from a smaller cell or fewer k-points. A small v is a vacancy. For modes of H, r²SCAN passed a check against 43 measured lines, mostly stretches, in Si, Ge, III–V and II–VI compounds and oxides. Taking the anharmonic fundamental where one is given, it was 3.3% off on average and 12% at worst, and its changes between defects in one host were 15% off, with the right sign in all 61 that were over 3%. Ten of those stretches have only a harmonic value, which was 5% too high on average. With the same anharmonic shifts, HSE06 was about 4% off (mostly too high), PBEsol 6% (mostly too low) and RPBE 3%."}, {"for": ["Li_i(+1)", "C_i(+1)", "C_i(0)", "N_i(+1)", "N_i(-1)", "N_i(0)", "O_i(-2)", "O_i(0)"], "about": "Plane-wave PAW DFT in VASP, by finite displacements, in cells of 64 to 224 sites. Each method relaxes the defect itself, on one fixed lattice. A mode counts as local only outside the host's phonon bands, so a defect with none may still vibrate faster than one whose mode lies in a gap between them. Another method's value is for the mode that is highest in r²SCAN, though it may not be that method's own highest. It's r²SCAN's value times their ratio, which may be from a smaller cell or fewer k-points. A small v is a vacancy. For modes of heavier atoms, r²SCAN passed a check against 45 measured lines in semiconductors, with none in an oxide. It found no mode for one. Its harmonic values of the rest were 2.0% off on average and 9% at worst, and its changes between defects in one host were 8% off, with the right sign in 269 of the 270 that were over 3%. HSE06 was about 2% off, and PBEsol and RPBE 3 to 4% too low."}], "members": [{"member": "H_i(+1)", "note": "In r²SCAN it lies 639% above the host's phonon bands. The light atom with the largest share is H (99%), which is nearest to As at 1.54 Å and Ga at 1.84 Å.", "r²SCAN": 2106.0, "HSE06": 2148.0, "PBEsol": 1996.0, "RPBE": 2051.0}, {"member": "H_i(-1)", "note": "In r²SCAN it lies 430% above the host's phonon bands. The light atom with the largest share is H (99%), which is nearest to Ga at 1.66 Å.", "r²SCAN": 1512.0, "HSE06": 1474.0, "PBEsol": 1399.0, "RPBE": 1424.0}, {"member": "Li_i(+1)", "note": "In r²SCAN it lies 32% above the host's phonon bands. The light atom with the largest share is Li (86%), which is nearest to As at 2.50 Å and As at 2.50 Å.", "r²SCAN": 377.0, "HSE06": 381.0, "PBEsol": 382.0, "RPBE": 390.0}, {"member": "C_i(+1)", "note": "In r²SCAN it lies 166% above the host's phonon bands. The light atom with the largest share is C (90%), which is nearest to Ga at 1.89 Å and As at 1.92 Å.", "r²SCAN": 759.0, "HSE06": 770.0, "PBEsol": 735.0, "RPBE": 737.0}, {"member": "C_i(0)", "note": "In r²SCAN it lies 173% above the host's phonon bands. The light atom with the largest share is C (89%), which is nearest to As at 1.84 Å and Ga at 1.96 Å. Its spin is undecided.", "r²SCAN": 779.0, "HSE06": 785.0, "PBEsol": 782.0, "RPBE": 782.0}, {"member": "N_i(+1)", "note": "In r²SCAN it lies 144% above the host's phonon bands. The light atom with the largest share is N (88%), which is nearest to Ga at 1.86 Å and As at 1.90 Å. Its form may be metastable in r²SCAN.", "r²SCAN": 695.0, "HSE06": 721.0, "PBEsol": 667.0, "RPBE": 644.0}, {"member": "N_i(-1)", "note": "In r²SCAN it lies 184% above the host's phonon bands. The light atom with the largest share is N (91%), which is nearest to As at 1.84 Å and Ga at 1.86 Å.", "r²SCAN": 810.0, "HSE06": 815.0, "PBEsol": 773.0, "RPBE": 761.0}, {"member": "N_i(0)", "note": "In r²SCAN it lies 170% above the host's phonon bands. The light atom with the largest share is N (87%), which is nearest to As at 1.79 Å and Ga at 1.90 Å.", "r²SCAN": 769.0, "HSE06": 786.0, "PBEsol": 751.0, "RPBE": 743.0}, {"member": "O_i(-2)", "note": "In r²SCAN it lies 38% above the host's phonon bands. The light atom with the largest share is O (89%), which is nearest to Ga at 2.07 Å and Ga at 2.07 Å.", "r²SCAN": 394.0, "HSE06": 398.0, "PBEsol": 379.0, "RPBE": 374.0}, {"member": "O_i(0)", "note": "In r²SCAN it lies 196% above the host's phonon bands. The light atom with the largest share is O (90%), which is nearest to As at 1.76 Å and Ga at 1.82 Å.", "r²SCAN": 845.0, "HSE06": 864.0, "PBEsol": 794.0, "RPBE": 772.0}], "agreement": {"margin": 10.0, "all methods": {"on_each_member's_sign": {"agree": 10, "disagree": 0}, "on_each_pair's_order": {"agree": 40, "disagree": 2, "too_close_to_tell": 3}}, "HSE06 against r²SCAN": {"on_each_member's_sign": {"agree": 10, "disagree": 0}, "on_each_pair's_order": {"agree": 43, "disagree": 0, "too_close_to_tell": 2}, "mean_difference": 9.6, "mean_absolute_difference_as_percent_of_the_mean_size": 1.9, "mean_absolute_difference_in_changes_between_members_as_percent_of_their_mean_size": 4.1}, "PBEsol against r²SCAN": {"on_each_member's_sign": {"agree": 10, "disagree": 0}, "on_each_pair's_order": {"agree": 41, "disagree": 0, "too_close_to_tell": 4}, "mean_difference": -38.8, "mean_absolute_difference_as_percent_of_the_mean_size": 4.5, "mean_absolute_difference_in_changes_between_members_as_percent_of_their_mean_size": 8.6}, "RPBE against r²SCAN": {"on_each_member's_sign": {"agree": 10, "disagree": 0}, "on_each_pair's_order": {"agree": 40, "disagree": 2, "too_close_to_tell": 3}, "mean_difference": -36.8, "mean_absolute_difference_as_percent_of_the_mean_size": 4.4, "mean_absolute_difference_in_changes_between_members_as_percent_of_their_mean_size": 7.1}}}]}